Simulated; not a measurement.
{"material": "I4/mmm Ba₄Sb₂O(001) on Pnma CaTiO₃(010)", "family": "junctions of semiconductors and insulators", "design": {"substrate": "CaTiO3", "film": "Ba4Sb2O", "fit": 1}, "method": "One abrupt interface between two stoichiometric slabs in vacuum, at 0 K, with the film strained to the substrate. Indices are on the axes of each space group's standard setting. Each crystal was relaxed beforehand in r²SCAN+rVV10 in VASP. The learned potential PET-MAD ranked its faces and endings, and with D3 chose the arrangement, and but for magnetic metals and some other magnets set the film's thinning and inner displacements and each slab's far face, which DFT holds as they are. r²SCAN+rVV10 in our DFT code (PAW, 480 eV, dipole correction) relaxed up to 6 Å on each side of the interface, and the same atoms of each slab alone, for up to three pairs of endings. The values are those of the pair with the highest work of separation less the cost of its two cuts, which is the potential's less what the bare slabs gain in DFT. Band edges are those of the unstrained bulk crystals in HSE06, plus any spin–orbit shift from r²SCAN in VASP, lined up by the atoms' potentials in each slab's middle, and followed to the interface along any field there.", "check_against_measurements": {"summary": "The valence offsets were compared with published measurements on 103 pairs, whatever face was measured, and the conduction offsets on 40, many of them derived from measured gaps. They were 0.91 and 0.93 eV off (root mean square). Half of the valence offsets were within 0.38 eV, but 19 missed by over 1 eV, and the worst by 3.9 eV. Sorted afterwards, those with a face that is said to be made neutral by a partly filled plane, or with a warning of a field, did no better than predicting no change, and those with a gap of over 6 eV were about 1.2 eV off. The work and the dipole are unchecked. About a fifth of the library was added after this comparison: most of its magnets, ordered alloys and semimetals, every crystal of over 24 atoms, and those with Pr, Nd or a noble gas.", "properties": {"valence offset": {"bar": "missed, with a mean error in a change of 0.92 eV, against a bar of 0.35 and 1.76 for predicting no change", "least_change_taken_as_resolved": "0.95 eV"}, "conduction offset": {"bar": "missed, with a mean error in a change of 0.70 eV, against a bar of 0.35 and 1.42 for predicting no change", "least_change_taken_as_resolved": "0.95 eV"}}}, "known_limit": "Our DFT code often warns that a k-mesh, which is shifted off Γ, lacks the crystal's symmetry. For 107 bulk crystals with that warning, the HSE06 gaps were within 0.1 eV of VASP's. Its effect on the slabs is untested.", "warnings": ["Nothing tests how far the two crystals would react in time, or whether this interface could be grown. Other faces, endings or oxygen contents can give very different values."], "caution": "Some of these results are doubtful; see the notes after them.", "substrate": {"formula": "CaTiO3", "space_group": "Pnma", "lattice_lengths_A": [5.444, 7.62, 5.363], "face": "(010)", "cells_in_the_ending": 1, "outer_planes_before_relaxing": "O₂, Ti₂ at 0.3 Å, O₂ at 0.6 Å, Ca₂O₂ at 2.2 Å", "on_the_relaxed_bare_face": "each element's outermost atom lies at a depth of 0.0 Å for O, 0.4 Å for Ti and 2.0 Å for Ca", "hse06_gap_eV": 3.93, "r2scan_rvv10_gap_without_spin_orbit_coupling_eV": 2.82, "spin_orbit_coupling_included": false, "bare_ionisation_energy_eV": 7.66, "bare_electron_affinity_eV": 3.73}, "film": {"formula": "Ba4Sb2O", "space_group": "I4/mmm", "lattice_lengths_A": [5.251, 5.251, 18.231], "face": "(001)", "cells_in_the_ending": 1, "outer_planes_before_relaxing": "Ba, Sb at 0.6 Å", "on_the_relaxed_bare_face": "each element's outermost atom lies at a depth of 0.0 Å for Ba, 0.5 Å for Sb and 2.6 Å for O", "note": "The lattice lengths are the unstrained crystal's, and the bare levels the strained film's.", "hse06_gap_eV": 0.96, "r2scan_rvv10_gap_without_spin_orbit_coupling_eV": 0.91, "spin_orbit_coupling_included": true, "bare_ionisation_energy_eV": 3.63, "bare_electron_affinity_eV": 2.67}, "fit": "1 cell of Ba₄Sb₂O(001) on 1 of CaTiO₃(010), with [100] along [001], in 29.2 Å² and 71 atoms; the film is strained by +3.7% and +2.1% in the plane and −1.6% along its normal", "values": {"valence_offset_eV": 3.48, "conduction_offset_eV": 0.51, "work_of_separation_J_per_m2": 0.89, "shortest_distance_across_A": 2.63, "interface_dipole_eV": -0.54, "alignment": "staggered (type II), with the lower conduction edge in CaTiO₃ and the higher valence edge in Ba₄Sb₂O"}, "standard_errors": {"valence_offset_eV": 0.2, "conduction_offset_eV": 0.2, "interface_dipole_eV": 0.2}, "definitions": {"valence_offset_eV": "The film's valence edge less the substrate's.", "conduction_offset_eV": "The film's conduction edge less the substrate's.", "work_of_separation_J_per_m2": "The energy to part the interface into two relaxed slabs, with the film still strained.", "shortest_distance_across_A": "The shortest distance between an atom of the substrate and one of the film.", "interface_dipole_eV": "How far joining raises the film's levels against the substrate's, from where a common vacuum level puts them.", "standard_errors": "Rough allowances for tied endings, a field in a slab, charge in r²SCAN's bands or a semimetal's gap on the k-mesh. They aren't statistical, and leave out the method's own error."}, "search": ["the learned potential PET-MAD, with D3's dispersion, relaxed 32 placings of 2 pairs of endings, and has a work of separation of 0.88 J/m² for this one", "CaTiO₃ ends, before relaxing and in one cell of its face, in O₂, Ti₂ at 0.3 Å, O₂ at 0.6 Å, Ca₂O₂ at 2.2 Å", "Ba₄Sb₂O ends, before relaxing and in one cell of its face, in Ba, Sb at 0.6 Å"], "other_endings": ["in the same DFT with CaTiO₃ ending in Ca₂O₂, O₂ at 1.6 Å, Ti₂ at 1.9 Å, O₂ at 2.2 Å, which ranks 0.18 J/m² behind: valence offset +2.44 eV, conduction offset −0.53 eV, dipole +0.80 eV and work of separation 0.71 J/m², with a bare ionisation energy of 5.26 eV for CaTiO₃ and Ba–O nearest across (its joined cell's furthest atom, of Ca, moved 0.25 Å)"], "bonding": "shortest distance across 2.63 Å (Ba–O, the film's atom first); contacts within 1.17 times their covalent radii and 0.7 Å of both atoms' shortest: Ba–O 6.9 per nm² at 2.63–2.64 Å, Sb–Ti 3.4 per nm² at 3.28 Å", "structure": {"cell_A": [[5.363, 0.0, 0.0], [0.0, 5.444, 0.0], [0.0, 0.0, 57.6]], "symbols": "Ca Ca O O O O Ti Ti O O Ca Ca O O O O Ti Ti O O Ca Ca O O O O Ti Ti O O Ca Ca O O O O Ti Ti O O Ca Ca O O O O Ti Ti O O Ba Sb Ba Ba O Sb Ba Ba Sb Ba Ba O Sb Ba Ba Sb Ba Ba O Sb Ba", "substrate_atoms": 50, "positions_from_the_learned_potential_A": [[2.77, 0.26, 7.23], [5.28, 2.98, 7.23], [3.03, 2.59, 7.02], [5.02, 5.31, 7.02], [1.1, 1.6, 8.63], [1.59, 4.32, 8.63], [0.0, 0.05, 8.87], [2.68, 2.78, 8.87], [4.27, 3.81, 9.18], [3.78, 1.09, 9.18], [2.71, 5.23, 10.85], [5.34, 2.51, 10.85], [2.29, 2.82, 10.83], [0.4, 0.1, 10.83], [3.8, 1.14, 12.41], [4.24, 3.86, 12.41], [2.68, 2.72, 12.72], [0.0, 0.0, 12.72], [1.56, 4.3, 13.02], [1.12, 1.58, 13.02], [2.64, 0.22, 14.62], [0.04, 2.95, 14.62], [3.09, 2.62, 14.62], [4.95, 5.34, 14.62], [1.12, 1.58, 16.22], [1.56, 4.3, 16.22], [0.0, 0.0, 16.53], [2.68, 2.72, 16.53], [4.24, 3.86, 16.83], [3.8, 1.14, 16.83], [2.73, 5.22, 18.43], [5.32, 2.5, 18.43], [2.27, 2.82, 18.43], [0.41, 0.1, 18.43], [3.81, 1.16, 20.0], [4.24, 3.89, 20.03], [2.66, 2.67, 20.26], [0.0, 5.39, 20.34], [1.56, 4.29, 20.64], [1.15, 1.58, 20.64], [2.63, 0.19, 22.27], [0.08, 2.91, 22.29], [3.17, 2.59, 22.19], [4.96, 5.38, 22.26], [1.29, 1.47, 23.81], [1.51, 4.16, 23.71], [5.32, 0.08, 24.18], [2.7, 2.81, 23.91], [4.2, 3.88, 24.43], [3.97, 1.23, 24.52], [4.09, 2.65, 50.58], [1.4, 5.37, 50.04], [4.08, 5.37, 47.69], [1.4, 2.65, 47.68], [4.09, 2.65, 47.99], [1.4, 5.37, 45.12], [4.09, 2.65, 44.53], [1.4, 5.37, 41.63], [4.09, 2.65, 41.05], [1.4, 2.65, 38.59], [4.08, 5.37, 38.6], [1.4, 5.37, 38.59], [4.09, 2.65, 36.14], [1.4, 5.37, 35.56], [4.09, 2.65, 32.66], [1.4, 5.37, 32.07], [4.02, 5.37, 29.62], [1.43, 2.65, 29.68], [4.11, 2.65, 29.83], [1.32, 5.37, 27.14], [4.44, 2.64, 26.72]], "relaxed_positions_A": [[2.77, 0.26, 7.23], [5.28, 2.98, 7.23], [3.03, 2.59, 7.02], [5.02, 5.31, 7.02], [1.1, 1.6, 8.63], [1.59, 4.32, 8.63], [0.0, 0.05, 8.87], [2.68, 2.78, 8.87], [4.27, 3.81, 9.18], [3.78, 1.09, 9.18], [2.71, 5.23, 10.85], [5.34, 2.51, 10.85], [2.29, 2.82, 10.83], [0.4, 0.1, 10.83], [3.8, 1.14, 12.41], [4.24, 3.86, 12.41], [2.68, 2.72, 12.72], [0.0, 0.0, 12.72], [1.56, 4.3, 13.02], [1.12, 1.58, 13.02], [2.64, 0.22, 14.62], [0.04, 2.95, 14.62], [3.09, 2.62, 14.62], [4.95, 5.34, 14.62], [1.12, 1.58, 16.22], [1.56, 4.3, 16.22], [0.0, 0.0, 16.53], [2.68, 2.72, 16.53], [4.24, 3.86, 16.83], [3.8, 1.14, 16.83], [2.73, 5.22, 18.43], [5.32, 2.5, 18.43], [2.27, 2.82, 18.43], [0.41, 0.1, 18.43], [3.81, 1.16, 20.0], [4.23, 3.89, 20.02], [2.66, 2.68, 20.28], [-0.0, 5.4, 20.35], [1.56, 4.3, 20.64], [1.14, 1.59, 20.65], [2.61, 0.19, 22.27], [0.07, 2.91, 22.31], [3.16, 2.61, 22.2], [4.95, 5.39, 22.26], [1.29, 1.49, 23.82], [1.5, 4.17, 23.71], [5.29, 0.05, 24.2], [2.66, 2.8, 23.94], [4.21, 3.91, 24.45], [3.98, 1.26, 24.52], [4.11, 2.63, 50.57], [1.43, 5.35, 50.03], [4.11, 5.35, 47.68], [1.43, 2.63, 47.67], [4.11, 2.63, 47.97], [1.43, 5.35, 45.1], [4.11, 2.63, 44.52], [1.43, 5.35, 41.62], [4.11, 2.63, 41.03], [1.43, 2.63, 38.58], [4.11, 5.35, 38.58], [1.43, 5.35, 38.58], [4.11, 2.63, 36.13], [1.43, 5.35, 35.54], [4.11, 2.63, 32.65], [1.43, 5.35, 32.06], [4.08, 5.35, 29.64], [1.47, 2.63, 29.67], [4.14, 2.63, 29.79], [1.36, 5.34, 27.14], [4.48, 2.63, 26.73]], "largest_force_eV_per_A": 0.017}, "notes_on_the_results": {"warnings": ["The slab of Ba₄Sb₂O carries a field, by which its levels are put 0.20 eV higher at the interface than in its middle. The values are less sure for that.", "In r²SCAN's narrower gaps the two crystals' bands overlap, so charge that passes between them may make the offsets too small."]}, "run_times": ["structure search with the learned potential PET-MAD and D3 (71 atoms): 178 s on 16 vCPUs (AMD EPYC).", "r²SCAN+rVV10 potentials and edges of a bulk crystal in our DFT code, 2 runs (7 to 20 atoms): 7 to 10 s each on 16 vCPUs (AMD EPYC).", "HSE06 band edges of a bulk crystal in our DFT code (20 atoms): 12 s on 60 vCPUs (AMD EPYC).", "HSE06 band edges of a bulk crystal in our DFT code (7 atoms): 7 s on 16 vCPUs (AMD EPYC).", "r²SCAN+rVV10 relaxation of a slab in our DFT code, 5 runs (21 to 71 atoms): 38 to 363 s each on 16 vCPUs (AMD EPYC, Intel Xeon).", "r²SCAN+rVV10 single point of a slab in our DFT code, 5 runs (21 to 71 atoms): 17 to 109 s each on 16 vCPUs (AMD EPYC, Intel Xeon)."]}